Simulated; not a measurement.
{"material": "amorphous Ta₄₅Si₄₁Mg₁₄ oxynitride with 33% N", "family": "silicate, aluminate and oxynitride glasses", "design": {"Al": 0, "Mg": 14, "Sr": 0, "La": 0, "Y": 0, "Sc": 0, "Ta": 45, "Ti": 0, "nitrogen": 33}, "nominal_atomic_percent": {"Ta": 16.13, "Si": 14.7, "Mg": 5.02, "O": 42.98, "N": 21.17}, "method": "One small cell of this glass, which a learned potential quenched from the melt. r²SCAN in the DFT code relaxed the atoms without spin, in a cell whose volume the potential had set, and HSE06 was run on the result. A gap lies between a cell's highest filled and lowest empty levels at Γ, so tail and defect states count. The formation energy is from the elements' crystals and O₂ and N₂ molecules, with no correction. The quench is many orders of magnitude faster than any real melt's, and the glass has no hydrogen or pores, so a deposited film may be denser or lighter. This composition may crystallise, unmix or lose nitrogen when it is really melted.", "check_against_measurements": "None of these values has been checked against measurements.", "atoms_in_the_cell": {"Mg": 4, "N": 17, "O": 35, "Si": 12, "Ta": 13}, "shows_crystalline_order": false, "formation_energy_ev_per_atom": -2.223, "r2scan_gap_ev": 2.228, "hse06_gap_ev": 3.022, "relaxation": {"converged": true, "steps": 8, "energy_change_ev": -0.342, "largest_force_left_ev_per_angstrom": 0.034}, "structure_from_the_learned_potential": {"cubic_cell_side_angstrom": 10.361, "positions_angstrom": {"Mg": [[9.256, 4.269, 6.429], [3.887, 1.274, 10.043], [8.098, 1.428, 4.497], [1.851, 5.844, 7.057]], "N": [[9.711, 5.755, 0.29], [2.822, 7.623, 6.653], [9.91, 1.908, 3.726], [1.271, 2.713, 2.057], [5.303, 4.73, 1.844], [5.818, 1.562, 0.706], [5.833, 4.473, 4.324], [9.302, 2.005, 0.825], [2.288, 0.195, 5.654], [0.6, 8.156, 3.847], [5.615, 7.664, 7.221], [7.854, 0.813, 8.807], [7.408, 3.803, 10.071], [5.787, 7.557, 4.0], [1.505, 7.86, 0.894], [0.183, 5.032, 3.677], [5.395, 4.358, 6.993]], "O": [[8.273, 7.681, 5.378], [4.212, 9.912, 7.549], [0.273, 8.658, 6.74], [2.836, 3.852, 4.094], [3.254, 8.58, 3.877], [9.44, 7.953, 1.802], [8.169, 5.898, 3.578], [7.545, 5.358, 6.537], [7.314, 0.832, 2.723], [9.724, 3.707, 8.28], [3.674, 7.984, 9.274], [5.162, 5.364, 9.444], [2.669, 4.027, 7.535], [4.22, 2.038, 6.447], [6.937, 6.814, 1.316], [3.577, 3.048, 0.909], [5.109, 9.738, 2.354], [3.152, 10.118, 0.485], [0.668, 3.246, 6.02], [7.702, 9.363, 0.437], [4.622, 2.764, 8.947], [2.498, 1.391, 8.13], [9.384, 8.573, 8.872], [1.988, 5.167, 0.656], [5.441, 9.827, 4.944], [10.256, 1.133, 7.513], [0.434, 10.277, 1.963], [4.902, 1.835, 3.291], [7.711, 2.996, 5.691], [0.052, 5.945, 6.137], [1.197, 3.09, 9.788], [1.501, 9.299, 8.979], [7.816, 10.133, 6.081], [7.617, 6.659, 9.044], [1.028, 6.701, 8.824]], "Si": [[4.182, 3.318, 7.474], [5.753, 0.872, 2.286], [4.794, 8.938, 3.705], [2.022, 3.523, 0.795], [0.538, 8.215, 8.286], [4.016, 8.28, 7.682], [0.519, 8.639, 2.162], [0.013, 1.522, 2.128], [6.594, 4.163, 5.811], [0.963, 6.348, 0.186], [3.318, 0.72, 6.829], [2.551, 8.84, 10.184]], "Ta": [[5.541, 3.748, 0.111], [6.227, 5.954, 7.992], [9.265, 3.835, 10.161], [4.469, 3.65, 3.241], [9.797, 6.626, 4.476], [8.918, 10.207, 7.651], [1.929, 8.776, 5.311], [7.693, 0.904, 0.321], [6.633, 8.47, 5.668], [6.436, 6.009, 3.027], [8.313, 7.507, 0.297], [1.048, 2.641, 7.825], [0.873, 3.367, 3.969]]}}, "structure_relaxed_by_dft": {"cubic_cell_side_angstrom": 10.361, "positions_angstrom": {"Mg": [[9.249, 4.307, 6.446], [3.94, 1.248, 10.062], [8.123, 1.448, 4.475], [1.858, 5.859, 7.059]], "N": [[9.71, 5.721, 0.299], [2.856, 7.655, 6.673], [9.932, 1.897, 3.725], [1.238, 2.744, 2.013], [5.292, 4.683, 1.846], [5.846, 1.539, 0.718], [5.81, 4.49, 4.35], [9.266, 1.996, 0.839], [2.341, 0.158, 5.646], [0.613, 8.117, 3.841], [5.635, 7.682, 7.232], [7.838, 0.78, 8.783], [7.404, 3.776, 10.098], [5.829, 7.562, 3.984], [1.48, 7.857, 0.873], [0.178, 5.031, 3.651], [5.391, 4.386, 7.012]], "O": [[8.245, 7.667, 5.323], [4.235, 9.955, 7.637], [0.269, 8.726, 6.738], [2.836, 3.872, 4.042], [3.244, 8.513, 3.857], [9.417, 7.92, 1.843], [8.142, 5.826, 3.59], [7.536, 5.362, 6.557], [7.315, 0.8, 2.778], [9.705, 3.726, 8.294], [3.691, 7.988, 9.309], [5.204, 5.381, 9.45], [2.667, 4.037, 7.543], [4.214, 2.053, 6.453], [6.909, 6.793, 1.307], [3.572, 3.022, 0.87], [5.113, 9.714, 2.345], [3.108, 10.14, 0.494], [0.671, 3.335, 6.038], [7.717, 9.355, 0.466], [4.62, 2.779, 8.955], [2.467, 1.404, 8.109], [9.375, 8.659, 8.867], [2.017, 5.155, 0.572], [5.39, 9.785, 4.96], [10.25, 1.162, 7.449], [0.401, 10.248, 1.953], [4.895, 1.791, 3.306], [7.715, 3.016, 5.669], [0.042, 6.038, 6.126], [1.193, 3.063, 9.752], [1.53, 9.29, 8.96], [7.805, 10.13, 6.085], [7.674, 6.672, 9.044], [0.998, 6.725, 8.8]], "Si": [[4.181, 3.336, 7.481], [5.777, 0.838, 2.308], [4.774, 8.907, 3.697], [2.025, 3.512, 0.748], [0.521, 8.253, 8.268], [4.027, 8.314, 7.725], [0.503, 8.621, 2.166], [0.013, 1.514, 2.123], [6.585, 4.16, 5.837], [0.955, 6.333, 0.167], [3.335, 0.718, 6.844], [2.538, 8.847, 10.192]], "Ta": [[5.514, 3.763, 0.121], [6.279, 5.98, 8.011], [9.253, 3.823, 10.18], [4.495, 3.606, 3.272], [9.818, 6.625, 4.433], [8.93, 10.223, 7.632], [1.954, 8.754, 5.329], [7.695, 0.896, 0.312], [6.647, 8.489, 5.668], [6.435, 5.985, 3.044], [8.283, 7.507, 0.348], [1.04, 2.656, 7.806], [0.875, 3.36, 3.95]]}}, "run_times": ["a learned potential's quench at 7 K/ps in LAMMPS, 4 melts to a run, 4 runs (402 atoms): 2,648 to 3,746 s each on 4 vCPUs (AMD EPYC, Intel Xeon).", "a learned potential's quench of 6 small cells in LAMMPS (81 atoms): 254 s on 4 vCPUs (AMD EPYC).", "r²SCAN relaxation, 6 runs (78 to 81 atoms): 44 to 176 s each on 16 vCPUs (AMD EPYC, Intel Xeon).", "r²SCAN single point, 6 runs (78 to 81 atoms): 6 to 12 s each on 16 vCPUs (AMD EPYC, Intel Xeon).", "HSE06 single point, 6 runs (78 to 81 atoms): 12 to 34 s each on 16 vCPUs (AMD EPYC, Intel Xeon)."]}